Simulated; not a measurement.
{"property": "ideal tensile strength", "host": "Ru", "host_structure": "hcp", "load": "tension along [0 0 0 1]", "guest": "Cr on 1 of 16 Ru sites", "cell": "Ru15Cr", "series": ["The ideal strength of hcp Ru in tension along [0 0 0 1], with a guest on 1 of 16 Ru sites", "The ideal strength of hcp Ru in tension along [0 0 0 1], by its share of Cr on Ru sites"], "definition": "The crystal is stretched along [0 0 0 1], which is z, with its atoms and the other five stresses relaxed. The x axis is along [2 -1 -1 0]. The guests form an ordered, neutral superlattice, whether or not so much would dissolve. Its planes of guests can set the peak, so a random solution's strength may be quite different. The ideal strength is the first peak of the true stress against the engineering strain, along a path that keeps the cell's periodicity and the symmetry that the load leaves. It is an upper bound for a crystal with no defects, and real ones usually fail far below it.", "method": "r²SCAN, PBEsol and RPBE each relaxed the crystal and followed its own path, in VASP 6.6.1 (a patched build), in a cell of 16 atoms with 486 k-points and Methfessel–Paxton smearing of 0.2 eV. All values are from plane waves to 600 eV and the PAW datasets Ru_sv_GW and Cr_sv_GW. Stresses were corrected for the basis's Pulay stress. An optimiser of ours relaxed whatever the load's symmetry leaves free, until what was left should change the stress by about 1% or 0.02 GPa, though a point, even the peak, can be some 6% high where the crystal is about to give way. The highest point was then nudged, within that symmetry, and relaxed again more tightly. A fall of under 2% or 0.12 GPa isn't counted as a peak. The peak is the highest calculated point, so its strain can be off by half a step, and its stress can be about 2% low. The runs had collinear spin, from a moment on the guest. With no load, the cell was also relaxed from a shake, which found nothing over 0.015 eV lower. The pure host that it's compared with was followed in the same supercell, with only the symmetry of the guest's site, so that it too can give way by a soft phonon that those allow. The pure host's path, on its own usual k-mesh, was tested near its highest stress, and further back if it was unstable there. The test took the phonons by finite displacements (Phonopy), at the 18 wavevectors of a supercell of 36 atoms with 216 k-points, and long waves in every direction from the elastic constants under that stress. It misses instabilities at other wavevectors, and any that has healed by that strain. Wavevectors are in the conventional cell's reciprocal vectors. There is no spin–orbit coupling, zero-point motion or temperature.", "known_errors": "Values of this sort haven't been checked against measurements. In a sample of cases, a finer k-mesh with less smearing moved most peaks by under 1%, but several metals' by up to 7%. Where a curve pauses, the mesh can also decide whether that pause counts as the first peak, and so change the value severalfold. Single points in a second code, our DFT code, on the same structures gave most peak stresses within 2%, and all over 1 GPa within 6%. A metal's first slope is less certain than its peak. In tests of a metal with a guest, the finer mesh moved changes from the pure host of under 20% by up to 2 percentage points, so a smaller change means little.", "peak_stress_GPa": {"r2SCAN": 37.0, "PBEsol": 44.9, "RPBE": 35.4}, "strain_at_the_peak_percent": {"r2SCAN": 12.5, "PBEsol": 11.0, "RPBE": 11.3}, "how_the_path_ends": {"r2SCAN, PBEsol and RPBE": "The stress passes through a smooth peak."}, "earlier_instability": "Whether a distortion that the path forbids sets in earlier wasn't tested. In r²SCAN, in the pure host, the path becomes unstable at about 7.2% strain and 34.7 GPa, which is 65% of its highest stress of 53.2 in its own cell, by a soft phonon at q = (0, 0.333, 0). So the guest's cell may not reach its peak either.", "pure_host_peak_stress_on_the_same_k_points_GPa": {"r2SCAN": 45.5, "PBEsol": 47.7, "RPBE": 39.8}, "change_from_the_pure_host_percent": {"r2SCAN": -18.6, "RPBE": -11.2}, "agreement_on_the_change": "The methods agree on the sign. They span 12.9 percentage points, or 109% of their mean size.", "unstrained_crystal": {"space_group": "P-6m2 (187)", "conventional_cell_to_which_the_indices_refer_as_a_mean_over_the_supercell": {"r2SCAN": {"a_ang": 2.698, "c_ang": 4.265, "gamma": 120.0}, "PBEsol": {"a_ang": 2.684, "c_ang": 4.237, "gamma": 120.0}, "RPBE": {"a_ang": 2.727, "c_ang": 4.301, "gamma": 120.0}}, "volume_that_the_guest_adds_good_to_about_1_r2SCAN_ang3": -0.7, "guest_moment_r2SCAN_muB": 2.02, "structure_r2SCAN": {"cell_ang": [[5.397, 0.0, 0.0], [-2.698, 4.674, 0.0], [0.0, 0.0, 8.53]], "atoms_ang": ["Ru 1.345 0.781 3.197", "Ru 0.000 1.558 5.331", "Ru 1.345 0.781 7.465", "Ru -1.358 3.890 1.066", "Ru 0.000 3.111 3.197", "Ru -1.357 3.890 5.331", "Ru 0.000 3.111 7.465", "Ru 2.698 1.568 1.066", "Ru 4.051 0.781 3.197", "Ru 2.698 1.567 5.331", "Ru 4.051 0.781 7.465", "Ru 1.358 3.890 1.066", "Ru 2.698 3.116 3.192", "Ru 1.357 3.890 5.331", "Ru 2.698 3.116 7.470", "Cr 0.000 1.558 1.066"]}}, "path_r2SCAN": {"columns": ["strain_percent", "stress_GPa", "energy_meV_per_atom", "volume_change_percent", "strain_along_x_percent", "strain_along_y_percent", "the_Ru–Ru_bond_that_stretches_most_ang", "moment_muB_per_cell"], "rows": ["0.0 | 0.01 | 0.0 | 0.0 | 0.0 | 0.0 | 2.641 | 0.44", "1.0 | 5.29 | 2.1 | 0.6 | -0.2 | -0.2 | 2.658 | 0.42", "2.5 | 12.7 | 13.3 | 1.5 | -0.5 | -0.5 | 2.684 | 0.39", "5.0 | 23.6 | 50.9 | 3.1 | -0.9 | -0.9 | 2.73 | 0.35", "7.5 | 32.4 | 108.6 | 4.9 | -1.2 | -1.2 | 2.792 | 0.37", "10.0 | 36.8 | 180.2 | 6.6 | -1.6 | -1.6 | 2.904 | 0.37", "12.5 | 37.0 | 255.5 | 8.0 | -2.0 | -2.0 | 3.035 | 0.02", "15.0 | 35.7 | 328.3 | 9.5 | -2.4 | -2.4 | 3.141 | -1.05"]}, "path_PBEsol_strain_percent_and_stress_GPa": "0.0 0.0; 1.0 5.85; 2.5 14.1; 5.0 26.3; 7.5 36.5; 8.8 40.8; 10.0 44.5; 10.5 44.3; 11.0 44.9; 11.4 44.6; 11.6 44.2; 11.8 44.3; 12.1 43.8", "path_RPBE_strain_percent_and_stress_GPa": "0.0 -0.04; 1.0 4.98; 2.5 11.9; 5.0 21.9; 7.5 30.1; 10.0 35.2; 11.3 35.4; 12.5 35.2; 13.8 34.4; 15.0 33.6", "at_the_highest_stress_r2SCAN": {"space_group": "P-6m2 (187)", "stresses_xx_yy_zz_yz_xz_xy_GPa_tension_positive": [-0.06, -0.06, 37.0, 0.0, 0.0, 0.0], "bonds_in_the_cell_with_their_lengths_unstrained_and_here_ang": ["6 Ru–Ru: 2.64 to 3.03", "6 Ru–Cr: 2.64 to 2.96", "12 Ru–Ru: 2.64 to 2.95", "6 Ru–Ru: 2.64 to 2.73", "12 Ru–Ru: 2.65 to 2.73", "6 Ru–Ru: 2.63 to 2.66", "3 Ru–Ru: 2.68 to 2.67", "5 more sets", "6 Ru–Cr: 2.70 to 2.64", "6 Ru–Ru: 2.71 to 2.63", "3 Ru–Ru: 2.72 to 2.62"], "structure": {"cell_ang": [[5.288, 0.0, 0.0], [-2.644, 4.58, 0.0], [0.0, 0.0, 9.596]], "atoms_ang": ["Ru 1.327 0.760 3.734", "Ru 0.000 1.527 5.997", "Ru 1.327 0.760 8.261", "Ru -1.308 3.824 1.199", "Ru 0.000 3.059 3.734", "Ru -1.332 3.811 5.997", "Ru 0.000 3.059 8.261", "Ru 2.644 1.511 1.199", "Ru 3.961 0.760 3.734", "Ru 2.644 1.537 5.997", "Ru 3.961 0.760 8.261", "Ru 1.308 3.824 1.199", "Ru 2.644 3.053 3.368", "Ru 1.332 3.811 5.997", "Ru 2.644 3.053 8.627", "Cr 0.000 1.527 1.199"]}}, "run_times": ["r²SCAN relaxation of the crystal, in VASP, 2 runs (2 atoms): 38 to 491 s each on 16 vCPUs (AMD EPYC).", "r²SCAN relaxations of the crystal with its guest, in VASP (16 atoms): 8,556 s on 32 vCPUs (AMD EPYC).", "r²SCAN relaxations along the path, in VASP, 14 runs (16 atoms): 1,295 to 2,677 s each on 32 vCPUs (AMD EPYC, Intel Xeon).", "r²SCAN relaxations along the path, in VASP (2 atoms): 994 s on 16 vCPUs (AMD EPYC).", "r²SCAN phonons and stiffness of the unstrained crystal, in VASP (36 atoms): 9,406 s on 32 vCPUs (AMD EPYC).", "r²SCAN phonons and stiffness of the strained crystal, in VASP, 4 runs (36 atoms): 5,567 to 13,178 s each on 32 vCPUs (AMD EPYC, Intel Xeon).", "r²SCAN relaxation of the crystal, in VASP (16 atoms): 401 s on 32 vCPUs (Intel Xeon).", "PBEsol relaxation of the crystal, in VASP, 2 runs (16 atoms): 425 to 3,199 s each on 32 vCPUs (AMD EPYC).", "PBEsol relaxations along the path, in VASP, 23 runs (16 atoms): 1,220 to 4,537 s each on 32 vCPUs (AMD EPYC, Intel Xeon).", "RPBE relaxation of the crystal, in VASP, 2 runs (16 atoms): 313 to 4,679 s each on 32 vCPUs (AMD EPYC).", "RPBE relaxations along the path, in VASP, 11 runs (16 atoms): 1,304 to 3,753 s each on 32 vCPUs (AMD EPYC, Intel Xeon)."]}